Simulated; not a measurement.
{"material": "P-6m2 WN(10-10) on R-3m CuAlO₂(01-12)", "family": "metals on semiconductors and insulators", "design": {"substrate": "CuAlO2", "film": "WN", "fit": 1}, "method": "One abrupt interface between two stoichiometric slabs in vacuum, at 0 K, with the film strained to the substrate. Indices are on the axes of each space group's standard setting. Each crystal was relaxed beforehand in r²SCAN+rVV10 in VASP. The learned potential PET-MAD ranked its faces and endings, and with D3 chose the arrangement, and but for magnetic metals and some other magnets set the film's thinning and inner displacements and each slab's far face, which DFT holds as they are. r²SCAN+rVV10 in our DFT code (PAW, 480 eV, dipole correction) relaxed up to 6 Å on each side of the interface, and the same atoms of each slab alone, for up to three pairs of endings. The values are those of the pair with the highest work of separation less the cost of its two cuts, which is the potential's less what the bare slabs gain in DFT. Band edges are those of the unstrained bulk crystals in HSE06, plus any spin–orbit shift from r²SCAN in VASP, lined up by the atoms' potentials in each slab's middle, and followed to the interface along any field there.", "check_against_measurements": {"summary": "The barriers were compared with published measurements on 249 pairs, whatever face was measured and with a pair's two barriers related by its measured gap, and were 0.45 eV off for electrons and 0.53 for holes (root mean square), with the largest misses on wide gaps. Their differences between two substrates under one metal beat predicting none, though for electrons only narrowly without the gaps of over 5 eV, but those between two metals on one substrate didn't: they were 0.44 eV off against 0.38, though 70% of those measured at 0.2 eV or more had the right sign. The works were compared with those of 62 pairs, mostly from liquid drops on ceramics or glass and then raised by 28% (the median by which the solid metals' calculated surface energies exceed their liquids' measured surface tensions), and were 0.76 J/m² too high on average, most of all on nitrides, SiC and diamond, and their differences were worse than predicting none (1.04 against 0.54 J/m²). The dipole is unchecked. Where two metals' barriers were calculated to differ by 0.65 eV or more, the measured difference was typically a third of that, so a ranking of metals is the calculation's, and may not hold in real contacts. The 25 electron barriers that were calculated at 0.6 eV or less, with 1.5 eV or more for holes, were 0.5 eV too low on average. About a fifth of the library was added after this comparison: most of its magnets, ordered alloys and semimetals, every crystal of over 24 atoms, and those with Pr, Nd or a noble gas. Eleven electron barriers with those metals, seven of them Cr's, were then 0.77 eV off, or 0.43 without Cr on BN, which was 2.2 eV too low. Three more were stopped unfinished.", "properties": {"electron barrier": {"bar": "missed, with an error in a change of substrate of 0.63 eV, against a bar of 0.40 and 1.31 for predicting no change", "least_change_taken_as_resolved": "0.65 eV"}, "hole barrier": {"bar": "missed, with an error in a change of substrate of 0.80 eV, against a bar of 0.40 and 1.71 for predicting no change", "least_change_taken_as_resolved": "0.8 eV"}}, "failed": {"a barrier's change between two metals on one substrate": "an error of 0.44 eV, against a bar of 0.40 and 0.38 for predicting no change", "work of separation": "an error in a change of 1.04 J/m², against a bar of 0.45 and 0.54 for predicting no change"}}, "known_limit": "Against measurements of liquid metals on crystals with a gap, this method's works of separation did worse than predicting no change. They are those of ideal, clean faces, and can be many times the measured ones, above all on diamond, SiC and nitrides. Our DFT code often warns that a k-mesh, which is shifted off Γ, lacks the crystal's symmetry. For 107 bulk crystals with that warning, the HSE06 gaps were within 0.1 eV of VASP's. Its effect on the slabs is untested.", "warnings": ["Nothing tests how far the two crystals would react in time, or whether this interface could be grown. Other faces, endings or oxygen contents can give very different values."], "substrate": {"formula": "CuAlO2", "space_group": "R-3m", "lattice_lengths_A": [2.834, 2.834, 16.945], "face": "(01-12)", "cells_in_the_ending": 1, "outer_planes_before_relaxing": "O, CuAl at 0.5 Å, O at 1.0 Å, O at 2.4 Å", "on_the_relaxed_bare_face": "each element's outermost atom lies at a depth of 0.0 Å for O, 0.5 Å for Cu and 0.6 Å for Al", "hse06_gap_eV": 3.5, "r2scan_rvv10_gap_without_spin_orbit_coupling_eV": 2.24, "spin_orbit_coupling_included": true, "bare_ionisation_energy_eV": 5.93, "bare_electron_affinity_eV": 2.43}, "film": {"formula": "WN", "space_group": "P-6m2", "lattice_lengths_A": [2.845, 2.845, 2.888], "face": "(10-10)", "cells_in_the_ending": 1, "outer_planes_before_relaxing": "N, W at 0.8 Å, N at 2.5 Å", "on_the_relaxed_bare_face": "each element's outermost atom lies at a depth of 0.0 Å for N and 0.7 Å for W", "note": "The lattice lengths are the unstrained crystal's, and the bare levels the strained film's.", "bare_work_function_eV": 5.17}, "fit": "2 cells of WN(10-10) on 1 of CuAlO₂(01-12), with [1-210] along [2-1-10], in 16.7 Å² and 52 atoms; the film is strained by +1.8% and −0.4% in the plane and −0.4% along its normal", "values": {"electron_barrier_eV": 1.85, "hole_barrier_eV": 1.65, "work_of_separation_J_per_m2": 2.01, "shortest_distance_across_A": 2.0, "interface_dipole_eV": 0.89}, "standard_errors": {}, "definitions": {"electron_barrier_eV": "The substrate's conduction edge less the Fermi level.", "hole_barrier_eV": "The Fermi level less the substrate's valence edge.", "work_of_separation_J_per_m2": "The energy to part the interface into two relaxed slabs, with the film still strained.", "shortest_distance_across_A": "The shortest distance between an atom of the substrate and one of the film.", "interface_dipole_eV": "How far joining raises the film's levels against the substrate's, from where a common vacuum level puts them."}, "search": ["the learned potential PET-MAD, with D3's dispersion, relaxed 32 placings, and has a work of separation of 1.80 J/m² for this one", "CuAlO₂ ends, before relaxing and in one cell of its face, in O, CuAl at 0.5 Å, O at 1.0 Å, O at 2.4 Å", "WN ends, before relaxing and in one cell of its face, in N, W at 0.8 Å, N at 2.5 Å"], "other_endings": [], "bonding": "shortest distance across 2.00 Å (N–Al, the film's atom first); contacts within 1.17 times their covalent radii and 0.7 Å of both atoms' shortest: N–Al 6.0 per nm² at 2.00 Å, W–O 6.0 per nm² at 2.11 Å, W–Cu 6.0 per nm² at 3.17 Å", "structure": {"cell_A": [[2.834, 0.0, 0.0], [0.0, 5.881, 0.0], [0.0, 0.0, 43.2]], "symbols": "O Cu Al O O Cu Al O O Cu Al O O Cu Al O O Cu Al O O Cu Al O O Cu Al O O Cu Al O W N W N W N W N W N W N W N W N W N W N", "substrate_atoms": 32, "positions_from_the_learned_potential_A": [[1.42, 2.82, 6.9], [1.42, 1.03, 7.39], [2.83, 3.79, 7.47], [1.42, 5.09, 7.81], [2.83, 3.54, 9.3], [0.0, 1.75, 9.77], [1.42, 4.71, 9.74], [2.83, 5.85, 10.25], [1.42, 4.25, 11.6], [1.42, 2.47, 12.11], [0.0, 5.41, 12.11], [1.42, 0.68, 12.62], [0.0, 4.94, 13.95], [0.0, 3.15, 14.46], [1.42, 0.21, 14.46], [0.0, 1.36, 14.98], [1.42, 5.62, 16.3], [1.42, 3.83, 16.82], [0.0, 0.89, 16.82], [1.42, 2.04, 17.34], [0.0, 0.42, 18.66], [0.0, 4.51, 19.18], [1.42, 1.57, 19.18], [0.0, 2.73, 19.7], [1.42, 1.12, 21.02], [1.42, 5.21, 21.56], [2.83, 2.28, 21.53], [1.42, 3.42, 22.06], [2.83, 1.79, 23.38], [0.0, 5.85, 23.76], [1.42, 2.93, 23.92], [2.83, 4.08, 24.4], [2.83, 4.14, 36.3], [1.41, 2.67, 35.6], [1.41, 4.14, 33.95], [2.83, 2.67, 33.11], [2.83, 4.14, 31.49], [1.41, 2.67, 30.67], [1.41, 4.13, 29.01], [2.83, 2.72, 28.23], [2.83, 4.16, 26.5], [1.42, 2.55, 25.88], [2.83, 1.19, 36.3], [1.41, 5.61, 35.6], [1.41, 1.2, 33.95], [2.83, 5.61, 33.11], [2.83, 1.2, 31.49], [1.41, 5.61, 30.67], [1.42, 1.19, 29.06], [2.83, 5.58, 28.28], [0.0, 1.18, 26.68], [1.42, 5.68, 25.97]], "relaxed_positions_A": [[1.42, 2.82, 6.9], [1.42, 1.03, 7.39], [2.83, 3.79, 7.47], [1.42, 5.09, 7.81], [2.83, 3.54, 9.3], [0.0, 1.75, 9.77], [1.42, 4.71, 9.74], [2.83, 5.85, 10.25], [1.42, 4.25, 11.6], [1.42, 2.47, 12.11], [0.0, 5.41, 12.11], [1.42, 0.68, 12.62], [0.0, 4.94, 13.95], [0.0, 3.15, 14.46], [1.42, 0.21, 14.46], [0.0, 1.36, 14.98], [1.42, 5.62, 16.3], [1.42, 3.83, 16.82], [0.0, 0.89, 16.82], [1.42, 2.04, 17.34], [0.0, 0.42, 18.66], [0.0, 4.51, 19.18], [1.42, 1.57, 19.18], [-0.0, 2.73, 19.69], [1.42, 1.11, 21.02], [1.42, 5.21, 21.55], [2.83, 2.27, 21.53], [1.42, 3.42, 22.06], [2.83, 1.79, 23.37], [-0.0, 5.85, 23.76], [1.42, 2.91, 23.91], [2.83, 4.07, 24.4], [2.83, 4.09, 36.31], [1.42, 2.62, 35.61], [1.41, 4.09, 33.96], [2.83, 2.62, 33.12], [2.83, 4.09, 31.5], [1.42, 2.62, 30.68], [1.42, 4.1, 29.01], [2.83, 2.75, 28.19], [2.83, 4.15, 26.5], [1.42, 2.53, 25.88], [2.83, 1.15, 36.31], [1.42, 5.56, 35.61], [1.41, 1.15, 33.96], [2.83, 5.56, 33.12], [2.83, 1.15, 31.5], [1.42, 5.56, 30.68], [1.42, 1.16, 29.02], [2.83, 5.52, 28.26], [-0.0, 1.16, 26.7], [1.42, 5.68, 25.97]], "largest_force_eV_per_A": 0.049}, "run_times": ["structure search with the learned potential PET-MAD and D3 (52 atoms): 94 s on 16 vCPUs (Intel Xeon).", "r²SCAN+rVV10 potentials and edges of a bulk crystal in our DFT code (4 atoms): 5 s on 16 vCPUs (AMD EPYC).", "HSE06 band edges of a bulk crystal in our DFT code (4 atoms): 6 s on 16 vCPUs (AMD EPYC).", "r²SCAN+rVV10 relaxation of a slab in our DFT code, 3 runs (20 to 52 atoms): 24 to 88 s each on 16 vCPUs (AMD EPYC).", "r²SCAN+rVV10 single point of a slab in our DFT code, 3 runs (20 to 52 atoms): 13 to 262 s each on 16 vCPUs (AMD EPYC, Intel Xeon)."]}